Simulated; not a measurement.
{"property": "segregation of a dopant, solute or vacancy to a planar fault", "host": "Al3Sc", "host_structure": "L1₂", "fault": "antiphase boundary on (1 1 1), with a shift of 1/2[1 -1 0]", "guest": "Ge on a site of Al", "series": ["Guests on sites of Al at the antiphase boundary on (1 1 1), with a shift of 1/2[1 -1 0] in L1₂ Al3Sc"], "definition": "A segregation energy is that of the cell with the guest at a site, less that with it at the reference, 10.6 Å from the fault's middle. A negative one means that the fault binds the guest.", "method": "r²SCAN in VASP 6.6.1, with plane waves and PAW, in a fixed periodic cell of 120 sites, in which the faults lie 24 Å apart and the guest 10.0 Å from its images. The learned potential PET-MAD, which knows no charge, relaxed 15 starts, with the guest or its neighbours pushed off each site. r²SCAN relaxed every atom, from each ideal site, with no shake to break a start's symmetry. It took the PAW files Sc_sv, Al and Ge_d, and our own optimiser moved the atoms. Any Bader charges are critic2's, on VASP's grid, and any moments are within the PAW spheres. The plane waves had a cutoff of 390 eV, with Gaussian smearing of 0.2 eV, and energies are taken to zero width. It was relaxed on 3×3×1 k-points, and its energy is on 7×7×2. Each final structure was run with and without spin, on the coarser mesh, and the lower state kept. PBEsol and RPBE repeated the main sites as single points on r²SCAN's structures, at 390 and 390 eV. The structures were scaled by 0.997 for PBEsol and 1.012 for RPBE, which brings the pure host to that functional's own volume. There is no spin–orbit coupling, and no vibration or temperature. Neighbours are listed out to 3.52 Å, or to 1.22 times the nearest one's distance if that is more. The clean fault's and the perfect crystal's values are from smaller cells, with their own meshes and cutoffs.", "known_errors": "These segregation energies haven't been checked against measurements. Wider or longer cells, or denser k-meshes, moved the energies of ten substitutional solutes in nonmagnetic elemental metals by 0.005 eV (5%) on average, and at most by 0.02. Larger cells weren't tried in compounds. A search with three times the starts and no symmetry changed one of 13 cases drawn at random, none of them an interstitial, by over 0.01 eV. That was Ni in TiN, by 0.06, which can leave its site in several directions. A metal's expansion is an estimate, corrected by the finer mesh's stress and a guessed stiffness, and can differ by 0.05 Å from its relaxed structure's. Any checks and tests that are quoted were made in another program, our DFT code, on like cells. On six nonmagnetic solutes in metals, the two programs' segregation energies differed on average by 0.005 eV (6%) in r²SCAN, and 0.006 (9%) in PBEsol and RPBE.", "segregation_energy_on_the_site_nearest_the_fault's_middle_eV": {"r2SCAN": -0.191, "PBEsol": -0.182, "RPBE": -0.186}, "agreement": "The methods agree on the sign. They span 0.009, or 5% of their mean size.", "sites": [{"height_ang": -1.05, "segregation_energy_eV": {"r2SCAN": -0.191, "PBEsol": -0.182, "RPBE": -0.186}, "r2SCAN": {"without_the_guest": {"neighbours_ang": "1 Al at 2.795, 2 Al at 2.882, 1 Sc at 2.892, 2 Al at 2.897, 1 Sc at 2.900, 1 Al at 2.917, 1 Al at 2.965, 1 Sc at 2.984, 1 Al at 2.989, 1 Sc at 3.034"}, "neighbours_ang": "1 Al at 2.791, 1 Sc at 2.842, 1 Sc at 2.848, 1 Al at 2.899, 1 Al at 2.906, 1 Al at 2.943, 2 Al at 2.952, 2 Sc at 2.985, 1 Al at 3.041, 1 Al at 3.083", "move_off_the_site_ang": 0.04, "bader_charge_e": -1.4, "segregation_on_the_coarser_mesh_eV": -0.206}}, {"height_ang": -1.1, "segregation_energy_eV": {"r2SCAN": -0.045, "PBEsol": -0.078, "RPBE": -0.102}, "r2SCAN": {"without_the_guest": {"neighbours_ang": "1 Al at 2.862, 2 Al at 2.881, 2 Sc at 2.893, 2 Al at 2.898, 2 Al at 2.917, 1 Sc at 2.929, 2 Al at 2.946"}, "neighbours_ang": "2 Al at 2.804, 3 Sc at 2.810, 2 Al at 2.860, 3 Al at 3.004, 2 Al at 3.121", "move_off_the_site_ang": 0.23, "bader_charge_e": -1.4, "segregation_on_the_coarser_mesh_eV": -0.052}}, {"height_ang": -3.53, "segregation_energy_eV": {"r2SCAN": -0.157}, "r2SCAN": {"without_the_guest": {"neighbours_ang": "1 Sc at 2.831, 1 Al at 2.870, 1 Al at 2.880, 3 Sc at 2.888, 2 Al at 2.897, 1 Al at 2.904, 1 Al at 2.909, 1 Al at 2.946, 1 Al at 2.965"}, "neighbours_ang": "1 Sc at 2.771, 2 Sc at 2.830, 1 Sc at 2.843, 1 Al at 2.906, 1 Al at 2.915, 2 Al at 2.925, 1 Al at 2.936, 1 Al at 2.955, 1 Al at 3.030, 1 Al at 3.038", "move_off_the_site_ang": 0.02, "bader_charge_e": -1.4, "segregation_on_the_coarser_mesh_eV": -0.172}}, {"height_ang": -10.62, "role": "the reference", "stands_at_eV": 0.0, "r2SCAN": {"without_the_guest": {"neighbours_ang": "1 Sc at 2.883, 5 Al at 2.890, 3 Sc at 2.890, 3 Al at 2.895"}, "neighbours_ang": "1 Sc at 2.830, 3 Sc at 2.840, 6 Al at 2.932, 1 Al at 2.935, 1 Al at 2.940", "move_off_the_site_ang": 0.0, "bader_charge_e": -1.4}}, {"height_ang": -10.62, "segregation_energy_eV": {"r2SCAN": 0.002}, "r2SCAN": {"without_the_guest": {"neighbours_ang": "1 Sc at 2.883, 4 Al at 2.889, 3 Sc at 2.889, 4 Al at 2.894"}, "neighbours_ang": "1 Sc at 2.834, 3 Sc at 2.840, 4 Al at 2.931, 4 Al at 2.936", "move_off_the_site_ang": 0.0, "bader_charge_e": -1.4, "segregation_on_the_coarser_mesh_eV": 0.014}}], "relaxation_volume_at_the_reference_from_the_cell's_pressure_r2SCAN_ang3": -0.8, "clean_fault_r2SCAN": {"energy_mJ_per_m2": 604, "expansion_along_the_normal_ang": 0.19, "volume_for_each_site_ang3": 17.21}, "perfect_crystal_r2SCAN": {"space_group": "Pm-3m (221)", "unstrained_cell_to_which_the_indices_refer": {"a_ang": 4.086, "b_ang": 4.086, "c_ang": 4.086, "alpha": 90.0, "beta": 90.0, "gamma": 90.0}, "bulk_modulus_at_fixed_shape_and_sites_GPa": 94}, "structures_r2SCAN": {"about": "The atoms are those nearest the guest, in Å from it, with z along the fault's normal.", "cell_ang": [[8.668, -5.004, 0.0], [0.0, 10.009, 0.0], [-1.323, -0.764, 23.809]], "at_a_height_of_-1.05_ang": ["Ge 0.000 0.000 0.000", "Al -1.383 -0.789 2.292", "Sc -1.422 -2.448 -0.249", "Sc 1.413 2.461 -0.241", "Al 2.898 -0.014 -0.084", "Al 1.462 -2.511 -0.037", "Al 1.569 -0.789 2.362", "Al -2.950 0.008 -0.081", "Al -1.485 2.552 -0.047", "Sc -1.453 0.815 -2.475", "Sc 0.079 1.693 2.459", "Al 1.434 0.826 -2.551", "Al -0.020 -1.695 -2.575", "Al -2.814 1.707 2.266", "Al 0.078 -3.294 2.265", "Al 2.967 1.705 2.264", "Al 2.855 -1.674 -2.512", "Al -0.034 3.326 -2.510", "Al -2.923 -1.672 -2.513", "Al -4.253 -0.787 2.320", "Sc -2.804 -3.286 2.455", "Al -1.349 4.215 2.324", "Sc 0.095 -1.610 4.732", "Sc 4.325 -2.497 -0.244", "Al -0.014 5.009 -0.084", "Al -1.363 0.884 4.743", "Sc 4.307 0.827 -2.508", "Al 2.875 3.337 -2.508", "Al 1.548 0.891 4.745", "Sc 1.417 -4.177 -2.505"], "at_the_reference": ["Ge 0.000 0.000 0.000", "Sc 1.417 -0.821 2.308", "Sc -1.420 -2.458 -0.004", "Sc 1.419 2.459 -0.004", "Sc -1.420 0.820 -2.319", "Al 1.468 -2.536 -0.008", "Al 2.931 -0.003 -0.008", "Al -1.468 2.536 0.008", "Al -2.931 0.003 0.009", "Al 0.010 -1.691 -2.398", "Al -0.009 1.693 2.397", "Al 1.470 0.838 -2.398", "Al -1.473 -0.844 2.401", "Al 2.880 1.667 2.365", "Al 0.001 3.332 -2.363", "Al -2.885 -1.666 -2.363", "Al -0.007 -3.332 2.365", "Al 2.891 -1.668 -2.366", "Al -2.897 1.669 2.367", "Al 2.886 -3.332 2.363", "Al -2.885 3.333 -2.366", "Sc 4.334 -2.502 -0.004", "Al -2.894 -3.335 2.357", "Al 0.000 5.005 0.001", "Sc -1.450 4.174 2.353", "Al 1.442 0.829 4.722", "Al 2.893 3.336 -2.360", "Sc 1.452 -0.835 -4.720", "Al 0.010 -1.659 4.727", "Sc -4.343 -0.837 2.353"]}, "run_times": ["r²SCAN relaxation of the perfect crystal, in VASP (4 atoms): 449 s on 16 vCPUs (AMD EPYC).", "a search of a boundary's structures on the learned potential PET-MAD (40 atoms): 44 s on 16 vCPUs (AMD EPYC).", "r²SCAN relaxation of a fault, with single points of it and of the perfect crystal, in VASP (40 atoms): 6,712 s on 32 vCPUs (AMD EPYC).", "a search of a guest's sites and forms on the learned potential PET-MAD (120 atoms): 33 s on 16 vCPUs (Intel Xeon).", "r²SCAN runs of the wide cell without a guest, in VASP, 2 runs (120 atoms): 4,840 to 8,049 s each on 32 vCPUs (AMD EPYC).", "r²SCAN relaxation and single point of a guest at one site, in VASP, 5 runs (120 atoms): 5,479 to 10,318 s each on 32 vCPUs (AMD EPYC).", "PBEsol search for the perfect crystal's volume, in VASP (4 atoms): 79 s on 16 vCPUs (AMD EPYC).", "PBEsol single points on r²SCAN's structures, in VASP, 3 runs (120 atoms): 2,549 to 6,128 s each on 32 vCPUs (AMD EPYC, Intel Xeon).", "RPBE search for the perfect crystal's volume, in VASP (4 atoms): 104 s on 16 vCPUs (AMD EPYC).", "RPBE single points on r²SCAN's structures, in VASP, 3 runs (120 atoms): 3,282 to 6,691 s each on 32 vCPUs (AMD EPYC)."]}